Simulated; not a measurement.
{"reaction": "Sn(CH3)4 + SiCl(CH3)3 → Sn(CH3)3Cl + Si(CH3)4", "what": "Exchange of ligands in the gas: CH3 on Sn changes places with Cl on the Si of SiCl(CH3)3.", "about": "One reaction of two uncharged molecules in the gas. The first is a precursor for atomic layer or chemical vapour deposition, a fragment of one or the product of its earlier exchanges, and the other a co-reactant, etchant, by-product or radical that it may meet. Such reactions run where doses overlap, and are only analogues of those on a surface. The reaction was listed by rule, so the same pair may react faster in another way, and its molecules may never have been made. Each is taken as a monomer, though some, such as BH3 and many of Al's, dimerise. Formulas show which atoms are joined, and no multiple bonds.", "method": {"program": "PySCF 2.15.1, in Gaussian basis sets with density fitting. Elements beyond Kr have scalar-relativistic core potentials, and lighter ones no relativity.", "search": "The learned potential OrbMol-v2 searched each molecule's shapes, conformers and spins. It sought the path from random guesses with the bonds half made, and by drawing the free molecules together, and followed each saddle down on both sides. Isomers of one complex are taken to interconvert freely.", "structures": "The lowest few forms of each molecule and the lowest path's saddles were relaxed in ωB97X-D3(BJ), in def2-TZVP with def2-SVP on C and H. So were that path's intermediates, and the reactants' complex and the deepest one where the potential binds them by over 34 kJ/mol, in one whole spin. That functional also gave the harmonic vibrations (by finite differences), the dipoles, the Mayer bond orders and the Hirshfeld charges, whose free atoms are spherical, spin-restricted Hartree–Fock ones.", "energies": "Single points on those structures in def2-TZVPD, with no counterpoise correction. ωB97M-V is the main method, and each molecule has the spin that is lowest in it. Open shells are unrestricted, and so is a singlet saddle, pair's complex or molecule with a partly filled d shell, where ωB97X-D3(BJ) finds that lower. Those states were tested for stability only in that functional, from which the others start. The d⁰ molecules of Cr, Ru and Os were tested too, unless a doubt says otherwise, but are taken as open shells only where all four functionals prefer that by 8 kJ/mol or more, since exact exchange favours it. Other singlet molecules are restricted and untested. r²SCAN has no exact exchange, and usually puts barriers too low. Spin–orbit coupling is left out, but for the levels of free O, OH and halogen atoms, which are from separate first-order PBE0 runs in our DFT code.", "CCSD(T)": "On restricted Hartree–Fock orbitals with a frozen core, in def2-TZVPP, plus MP2's change on going to def2-QZVPP. It isn't extrapolated to a complete basis. Transition metals' outer s and p shells, and the d shells of Ga to Br and In to I, are correlated in these valence bases with no counterpoise correction, which overbinds their saddles and complexes (by up to 26 kJ/mol, or 39%, in a few tests in MP2).", "thermal_terms": "Ideal gases at 1 bar, of rigid rotors with unscaled harmonic vibrations, each in one conformer. The entropy of modes under about 100 cm⁻¹ is damped by Grimme's formula. All the methods share these terms.", "rates": "Transition-state theory from the free reactants over each saddle, with Eckart's tunnelling. That is in series with their meeting, as hard spheres 5 Å across, and with the products' parting, by detailed balance with such a meeting (or for a single product, with its falling apart at kT/h). They're forward rates, in the limit of high pressure, with any complex in a steady state. An error of 10 kJ/mol changes one eightfold at 300 °C. The shared entropies' error can be tenfold too, and isn't in the spread."}, "known_errors": ["Against measurements on small molecules, ωB97M-V missed three of our five marks. Its reaction enthalpies are off by 7 kJ/mol on average (8%) in 27 cases with no transition metal, which passed, and by 20 (24%) in 14 with one, which missed. Its 16 rates of abstraction are off threefold on average, which passed. Its 12 other rates are off twentyfold, and their changes between like cases by 106%, which missed. The worst are its only two of transition metals: Ti(NMe2)4 with NH3 is ten million times too slow, for no known reason, and Fe(CO)4 with H2, which changes spin, 20,000 times too fast. Its 20 activation energies are off by 7 kJ/mol (42%), which missed. In that order CCSD(T), which lacks that Ti case, is off by 6%, 16%, elevenfold, eightfold and 21%. Four more cases have no calculated rate. Nearly all the rates are of silanes and germanes, and none is of Mo, W, Ru, Rh or Ir, nor of an exchange between centres, a silylation, an addition to an oxo or a transfer of O.", "In 47 random cases with a rate, most of them small, a separate search from other random starts gave one over ten times higher in 1 (2%), by 300,000 times, and over ten times lower in 2.", "DFT refines only the potential's lowest saddle for a stage, unless that fails. "], "molecules": {"Sn(CH3)4": {"spin": "singlet", "reacting_bonds": ["Sn–C 2.14 Å, order 1.02"], "charges_e": ["Sn +0.52"], "dipole_D": 0.0, "symmetry_number": 12}, "SiCl(CH3)3": {"spin": "singlet", "reacting_bonds": ["Si–Cl 2.08 Å, order 1.09"], "charges_e": ["Si +0.39"], "dipole_D": 2.32, "symmetry_number": 3}, "Sn(CH3)3Cl": {"spin": "singlet", "reacting_bonds": ["Sn–Cl 2.35 Å, order 0.91"], "charges_e": ["Sn +0.54"], "dipole_D": 3.43, "symmetry_number": 3}, "Si(CH3)4": {"spin": "singlet", "reacting_bonds": ["Si–C 1.88 Å, order 1.12"], "charges_e": ["Si +0.39"], "dipole_D": 0.0, "symmetry_number": 12}}, "reaction_enthalpy_at_298_K_kJ_mol": {"ωB97M-V": -15.8, "PW6B95-D3(BJ)": -18.0, "PBE0-D3(BJ)": -17.5, "r²SCAN-D4": -19.0, "CCSD(T)": -13.2, "range": "5.8 kJ/mol, 35% of their mean size", "signs": "agree"}, "of_which_zero_point_kJ_mol": 1.2, "reaction_entropy_at_298_K_J_mol_K": -4.0, "ωB97M-V_reaction_free_energy_at_1_bar_kJ_mol": {"100 °C": -14.4, "200 °C": -14.0, "300 °C": -13.6, "400 °C": -13.2}, "paths": [{"whole_spin": "singlet", "tries": 128, "path": "The lowest found. A lower one may exist.", "stages": [{"saddle_between": "the reactants' complex and the products' complex, by descents in DFT", "imaginary_mode_cm-1": "269i", "enthalpy_over_the_free_reactants_at_298_K_kJ_mol": {"ωB97M-V": 196.6, "PW6B95-D3(BJ)": 191.3, "PBE0-D3(BJ)": 192.9, "r²SCAN-D4": 195.1, "range": "5.3 kJ/mol, 3% of their mean size", "signs": "agree"}, "of_which_zero_point_kJ_mol": 4.3, "entropy_at_298_K_J_mol_K": -166.8, "parting": ["Sn–C 2.24 Å, order 0.71", "Si–Cl 2.68 Å, order 0.43"], "forming": ["Sn–Cl 3.20 Å, order 0.19", "Si–C 2.16 Å, order 0.59"], "charge_on_the_first_reactants_atoms_e": 0.22, "structure_Å": "Sn 0.00 0.00 0.00; C -0.26 1.93 -1.11; H -0.09 1.86 -2.18; H 0.55 2.35 -0.49; H -1.30 1.95 -0.76; C -1.86 -0.64 0.79; H -1.77 -1.69 1.13; H -2.63 -0.60 0.01; H -2.15 0.01 1.62; C 1.67 0.13 1.29; H 1.96 -0.87 1.64; H 2.53 0.57 0.76; H 1.42 0.77 2.15; C 0.51 -1.26 -1.66; H -0.30 -1.28 -2.40; H 1.43 -0.90 -2.15; H 0.69 -2.29 -1.31; C -0.60 4.45 -2.48; H -0.81 5.53 -2.59; H -1.31 3.91 -3.12; H 0.42 4.27 -2.87; Si -0.77 3.99 -0.66; C 0.56 4.98 0.20; H 0.76 5.90 -0.38; H 0.26 5.24 1.22; H 1.50 4.41 0.27; C -2.56 4.32 -0.26; H -2.94 5.12 -0.92; H -2.68 4.60 0.79; H -3.18 3.42 -0.43; Cl -0.81 2.62 1.65"}]}], "rates": {"°C": [100, 200, 300, 400], "log10_rate_constant_cm3_per_molecule_and_s": {"ωB97M-V": [-42.8, -36.9, -33.0, -30.3], "PW6B95-D3(BJ)": [-42.0, -36.3, -32.6, -29.9], "PBE0-D3(BJ)": [-42.2, -36.5, -32.7, -30.0], "r²SCAN-D4": [-42.6, -36.7, -32.9, -30.2], "range": [0.8, 0.6, 0.4, 0.4]}, "ωB97M-V_log10_chance_per_collision": [-33.2, -27.4, -23.6, -20.9], "ωB97M-V_limited_at_300_°C_by": "a saddle", "ωB97M-V_tunnelling_factor_at_the_highest_saddle": [1.0, 1.0, 1.0, 1.0]}, "run_times": ["search over shapes, conformers and spins, with the learned potential OrbMol-v2, 4 runs (14 to 17 atoms): 21 to 50 s each on 4 vCPUs (AMD EPYC, Intel Xeon).", "ωB97X-D3(BJ) relaxations and vibrations, and single points in four functionals, in PySCF, 4 runs (14 to 17 atoms): 279 to 384 s each on 8 vCPUs (AMD EPYC, Intel Xeon).", "search for a reaction's path, with the learned potential OrbMol-v2, 2 runs (31 atoms): 1,328 to 1,801 s each on 16 vCPUs (AMD EPYC).", "ωB97X-D3(BJ) saddle search and vibrations, and single points in four functionals, in PySCF (31 atoms): 7,720 s on 16 vCPUs (AMD EPYC).", "CCSD(T) in a triple-zeta basis, and MP2 in that and a quadruple-zeta one, in PySCF, 4 runs (14 to 17 atoms): 504 to 1,463 s each on 16 vCPUs (AMD EPYC)."]}